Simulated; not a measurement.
{"material": "P-1 HfZrO₄(001) [baddeleyite (001)] on P4₂/nmc ZrO₂(001)", "family": "junctions of semiconductors and insulators", "design": {"substrate": "ZrO2 P4_2/nmc", "film": "HfZrO4", "fit": 1}, "method": "One abrupt interface between two stoichiometric slabs in vacuum, at 0 K, with the film strained to the substrate. Indices are on the axes of each space group's standard setting. Each crystal was relaxed beforehand in r²SCAN+rVV10 in VASP. The learned potential PET-MAD ranked its faces and endings, and with D3 chose the arrangement, and but for magnetic metals and some other magnets set the film's thinning and inner displacements and each slab's far face, which DFT holds as they are. r²SCAN+rVV10 in our DFT code (PAW, 480 eV, dipole correction) relaxed up to 6 Å on each side of the interface, and the same atoms of each slab alone, for up to three pairs of endings. The values are those of the pair with the highest work of separation less the cost of its two cuts, which is the potential's less what the bare slabs gain in DFT. Band edges are those of the unstrained bulk crystals in HSE06, plus any spin–orbit shift from r²SCAN in VASP, lined up by the atoms' potentials in each slab's middle, and followed to the interface along any field there.", "check_against_measurements": {"summary": "The valence offsets were compared with published measurements on 103 pairs, whatever face was measured, and the conduction offsets on 40, many of them derived from measured gaps. They were 0.91 and 0.93 eV off (root mean square). Half of the valence offsets were within 0.38 eV, but 19 missed by over 1 eV, and the worst by 3.9 eV. Sorted afterwards, those with a face that is said to be made neutral by a partly filled plane, or with a warning of a field, did no better than predicting no change, and those with a gap of over 6 eV were about 1.2 eV off. The work and the dipole are unchecked. About a fifth of the library was added after this comparison: most of its magnets, ordered alloys and semimetals, every crystal of over 24 atoms, and those with Pr, Nd or a noble gas.", "properties": {"valence offset": {"bar": "missed, with a mean error in a change of 0.92 eV, against a bar of 0.35 and 1.76 for predicting no change", "least_change_taken_as_resolved": "0.95 eV"}, "conduction offset": {"bar": "missed, with a mean error in a change of 0.70 eV, against a bar of 0.35 and 1.42 for predicting no change", "least_change_taken_as_resolved": "0.95 eV"}}}, "warnings": ["HfZrO₄ is a small ordered cell, which stands for a crystal whose mixed atoms are usually disordered. Its gap and band edges may differ from a random one's by a few tenths of an eV.", "Nothing tests how far the two crystals would react in time, or whether this interface could be grown. Other faces, endings or oxygen contents can give very different values."], "caution": "Some of these results are doubtful; see the notes after them.", "substrate": {"formula": "ZrO2", "space_group": "P4_2/nmc", "lattice_lengths_A": [3.596, 3.596, 5.201], "face": "(001)", "cells_in_the_ending": 1, "outer_planes_before_relaxing": "O, Zr at 1.0 Å, O at 2.1 Å, O at 2.6 Å", "on_the_relaxed_bare_face": "each element's outermost atom lies at a depth of 0.0 Å for O and 0.9 Å for Zr", "hse06_gap_eV": 5.69, "r2scan_rvv10_gap_without_spin_orbit_coupling_eV": 4.58, "spin_orbit_coupling_included": true, "bare_ionisation_energy_eV": 8.9, "bare_electron_affinity_eV": 3.21}, "film": {"formula": "HfZrO4", "space_group": "P-1", "lattice_lengths_A": [5.118, 5.194, 5.295], "face": "(001)", "cells_in_the_ending": 1, "outer_planes_before_relaxing": "O, HfO at 0.8 Å, ZrO at 1.5 Å, O₂ at 2.5 Å (the cut goes through a plane of O₂, and leaves it partly filled, with O)", "on_the_relaxed_bare_face": "each element's outermost atom lies at a depth of 0.0 Å for O, 0.9 Å for Hf and 1.1 Å for Zr", "note": "The lattice lengths are the unstrained crystal's, and the bare levels the strained film's.", "hse06_gap_eV": 5.37, "r2scan_rvv10_gap_without_spin_orbit_coupling_eV": 4.29, "spin_orbit_coupling_included": true, "bare_ionisation_energy_eV": 8.41, "bare_electron_affinity_eV": 3.04}, "fit": "1 cell of HfZrO₄(001) on 2 of ZrO₂(001), with [010] along [110], in 25.9 Å² and 90 atoms; the film is strained by −0.6% and −2.1% in the plane and +1.2% along its normal", "values": {"valence_offset_eV": 0.58, "conduction_offset_eV": 0.25, "work_of_separation_J_per_m2": 3.39, "shortest_distance_across_A": 2.14, "interface_dipole_eV": 0.09, "alignment": "staggered (type II), with the lower conduction edge in ZrO₂ and the higher valence edge in HfZrO₄"}, "standard_errors": {"work_of_separation_J_per_m2": 0.02, "valence_offset_eV": 0.11, "conduction_offset_eV": 0.11, "interface_dipole_eV": 0.15}, "definitions": {"valence_offset_eV": "The film's valence edge less the substrate's.", "conduction_offset_eV": "The film's conduction edge less the substrate's.", "work_of_separation_J_per_m2": "The energy to part the interface into two relaxed slabs, with the film still strained.", "shortest_distance_across_A": "The shortest distance between an atom of the substrate and one of the film.", "interface_dipole_eV": "How far joining raises the film's levels against the substrate's, from where a common vacuum level puts them.", "standard_errors": "Rough allowances for tied endings, a field in a slab, charge in r²SCAN's bands or a semimetal's gap on the k-mesh. They aren't statistical, and leave out the method's own error."}, "search": ["the learned potential PET-MAD, with D3's dispersion, relaxed 32 placings of 2 pairs of endings, and has a work of separation of 3.38 J/m² for this one", "ZrO₂ ends, before relaxing and in one cell of its face, in O, Zr at 1.0 Å, O at 2.1 Å, O at 2.6 Å", "HfZrO₄ ends, before relaxing and in one cell of its face, in O, HfO at 0.8 Å, ZrO at 1.5 Å, O₂ at 2.5 Å (the cut goes through a plane of O₂, and leaves it partly filled, with O)", "HfZrO₄'s indices are on its ordered cell's axes, and its (001) is the (001) face of its parent baddeleyite"], "other_endings": ["in the same DFT with HfZrO₄ ending in O, ZrO at 0.8 Å, HfO at 1.6 Å, O₂ at 2.5 Å (the cut goes through a plane of O₂, and leaves it partly filled, with O), which ranks 0.00 J/m² behind: valence offset +0.36 eV, conduction offset +0.04 eV, dipole −0.22 eV and work of separation 3.35 J/m², with a bare ionisation energy of 8.32 eV for HfZrO₄ and Zr–O nearest across (its joined cell's furthest atom, of O, moved 0.91 Å)", "another pair of endings ties with the first, in this ranking or in the potential's alone, so its values could have come first"], "bonding": "shortest distance across 2.14 Å (Hf–O, the film's atom first); contacts within 1.17 times their covalent radii and 0.7 Å of both atoms' shortest: Hf–O 7.7 per nm² at 2.14–2.24 Å, O–Zr 11.6 per nm² at 2.17–2.30 Å, Zr–O 3.9 per nm² at 2.31 Å", "structure": {"cell_A": [[3.596, 3.596, 0.0], [-3.596, 3.596, 0.0], [0.0, 0.0, 53.76]], "symbols": "O Zr O O Zr O O Zr O O Zr O O Zr O O Zr O O Zr O O Zr O O Zr O O Zr O O Zr O O Zr O O Zr O O Zr O O O Hf Zr O O O O Zr Hf O O O O Hf Zr O O O O Zr Hf O O O O Hf Zr O O O O Zr Hf O O O O Hf Zr O O O O Zr Hf O O", "substrate_atoms": 42, "positions_from_the_learned_potential_A": [[-1.82, 3.6, 7.37], [1.78, 1.8, 8.32], [-0.02, 1.81, 9.26], [-1.81, 3.6, 9.99], [3.58, 3.6, 10.96], [-0.01, 1.8, 11.97], [-1.8, 3.6, 12.57], [1.8, 1.8, 13.58], [-0.0, 1.8, 14.62], [-1.8, 3.6, 15.14], [0.0, 0.0, 16.18], [-0.0, 1.8, 17.22], [-1.8, 3.6, 17.74], [1.8, 1.8, 18.78], [0.01, 1.73, 19.88], [-1.7, 3.59, 20.46], [-0.07, 7.11, 21.28], [0.37, 1.56, 22.56], [-1.26, 3.36, 23.3], [-1.38, 5.35, 23.91], [0.65, 1.22, 25.26], [1.78, 3.6, 7.37], [1.78, 5.4, 8.32], [-0.02, 5.4, 9.26], [1.78, 3.6, 9.99], [-0.02, 3.6, 10.96], [-0.01, 5.4, 11.97], [1.8, 3.6, 12.57], [1.8, 5.39, 13.58], [-0.0, 5.39, 14.62], [1.8, 3.6, 15.14], [-0.0, 3.6, 16.18], [-0.0, 5.39, 17.22], [1.8, 3.6, 17.74], [1.8, 5.39, 18.78], [-0.01, 5.64, 19.69], [1.7, 3.66, 20.34], [0.03, 3.38, 21.54], [-0.04, 5.33, 22.22], [1.95, 3.59, 22.96], [-1.2, 1.57, 24.27], [0.42, 5.36, 24.81], [-0.7, 2.88, 46.39], [2.8, 3.06, 46.1], [-2.46, 2.87, 45.46], [0.99, 2.96, 45.24], [-2.42, 4.64, 44.67], [0.66, 4.85, 44.3], [-0.91, 2.74, 43.78], [2.11, 2.99, 43.3], [-1.15, 4.6, 42.86], [2.25, 4.81, 42.46], [0.61, 0.86, 42.06], [0.38, 5.16, 41.51], [-1.06, 3.06, 41.19], [2.3, 3.83, 40.52], [-2.93, 3.35, 40.23], [0.43, 3.6, 39.79], [0.89, 1.63, 39.5], [0.08, 5.51, 38.8], [-1.4, 3.26, 38.57], [1.39, 3.55, 37.87], [-1.74, 5.17, 37.58], [1.61, 5.42, 37.14], [-0.02, 1.35, 36.85], [-0.27, 5.74, 36.16], [-1.66, 3.62, 35.93], [1.69, 4.42, 35.24], [0.06, 0.35, 34.94], [-0.19, 4.2, 34.51], [0.28, 2.23, 34.22], [-0.53, 6.1, 33.52], [-2.02, 3.86, 33.29], [0.78, 4.15, 32.59], [1.24, 2.17, 32.3], [1.0, 6.02, 31.86], [-0.64, 1.94, 31.56], [2.72, 2.73, 30.87], [-2.3, 4.21, 30.62], [1.06, 4.93, 30.02], [-0.57, 0.95, 29.64], [-0.79, 4.8, 29.21], [-0.45, 2.8, 28.84], [2.48, 3.08, 28.24], [-2.63, 4.5, 27.94], [0.34, 4.77, 27.41], [0.62, 2.78, 26.96], [0.4, 6.6, 26.56], [-1.21, 2.75, 26.09], [2.14, 3.3, 25.6]], "relaxed_positions_A": [[-1.82, 3.6, 7.37], [1.78, 1.8, 8.32], [-0.02, 1.81, 9.26], [-1.81, 3.6, 9.99], [3.58, 3.6, 10.96], [-0.01, 1.8, 11.97], [-1.8, 3.6, 12.57], [1.8, 1.8, 13.58], [0.0, 1.8, 14.62], [-1.8, 3.6, 15.14], [0.0, 0.0, 16.18], [0.0, 1.8, 17.22], [-1.8, 3.6, 17.74], [1.8, 1.8, 18.78], [0.01, 1.72, 19.88], [-1.7, 3.58, 20.46], [-0.06, 7.12, 21.28], [0.38, 1.56, 22.56], [-1.26, 3.36, 23.3], [-1.38, 5.35, 23.91], [0.65, 1.21, 25.26], [1.78, 3.6, 7.37], [1.78, 5.4, 8.32], [-0.02, 5.4, 9.26], [1.78, 3.6, 9.99], [-0.02, 3.6, 10.96], [-0.01, 5.4, 11.97], [1.8, 3.6, 12.57], [1.8, 5.39, 13.58], [0.0, 5.39, 14.62], [1.8, 3.6, 15.14], [0.0, 3.6, 16.18], [0.0, 5.39, 17.22], [1.8, 3.6, 17.74], [1.8, 5.39, 18.78], [-0.01, 5.62, 19.7], [1.7, 3.64, 20.33], [0.04, 3.39, 21.55], [-0.03, 5.33, 22.23], [1.95, 3.59, 22.95], [-1.2, 1.57, 24.27], [0.42, 5.35, 24.81], [-0.7, 2.88, 46.38], [2.8, 3.06, 46.1], [-2.47, 2.87, 45.45], [0.98, 2.96, 45.24], [-2.43, 4.64, 44.66], [0.66, 4.85, 44.3], [-0.91, 2.74, 43.77], [2.1, 2.99, 43.29], [-1.15, 4.6, 42.86], [2.24, 4.81, 42.46], [0.6, 0.86, 42.06], [0.37, 5.16, 41.51], [-1.06, 3.06, 41.18], [2.3, 3.83, 40.52], [-2.93, 3.35, 40.22], [0.42, 3.6, 39.79], [0.89, 1.63, 39.49], [0.08, 5.51, 38.79], [-1.4, 3.26, 38.57], [1.39, 3.55, 37.87], [-1.74, 5.17, 37.57], [1.61, 5.42, 37.14], [-0.03, 1.34, 36.84], [-0.27, 5.74, 36.15], [-1.66, 3.62, 35.93], [1.69, 4.42, 35.23], [0.05, 0.35, 34.94], [-0.19, 4.2, 34.5], [0.27, 2.23, 34.21], [-0.53, 6.1, 33.51], [-2.02, 3.86, 33.28], [0.78, 4.15, 32.58], [1.24, 2.17, 32.29], [1.0, 6.02, 31.85], [-0.64, 1.94, 31.56], [2.72, 2.73, 30.86], [-2.29, 4.21, 30.62], [1.06, 4.94, 30.0], [-0.57, 0.95, 29.64], [-0.79, 4.8, 29.21], [-0.45, 2.8, 28.84], [2.48, 3.08, 28.23], [-2.63, 4.5, 27.94], [0.34, 4.77, 27.4], [0.62, 2.78, 26.96], [0.4, 6.59, 26.55], [-1.21, 2.75, 26.09], [2.14, 3.3, 25.59]], "largest_force_eV_per_A": 0.063}, "notes_on_the_results": {"warnings": ["HfZrO₄'s bare levels, and so the dipole, are those of its partly filled plane, and may be far from a real surface's. So may the line-up, where the crystals hardly bond."]}, "run_times": ["structure search with the learned potential PET-MAD and D3 (90 atoms): 338 s on 16 vCPUs (AMD EPYC).", "r²SCAN+rVV10 potentials and edges of a bulk crystal in our DFT code, 2 runs (6 to 12 atoms): 4 to 6 s each on 16 vCPUs (AMD EPYC).", "HSE06 band edges of a bulk crystal in our DFT code, 2 runs (6 to 12 atoms): 6 to 9 s each on 16 vCPUs (AMD EPYC).", "r²SCAN+rVV10 relaxation of a slab in our DFT code, 5 runs (42 to 90 atoms): 56 to 193 s each on 16 vCPUs (AMD EPYC, Intel Xeon).", "r²SCAN+rVV10 single point of a slab in our DFT code, 5 runs (42 to 90 atoms): 19 to 79 s each on 16 vCPUs (AMD EPYC, Intel Xeon)."]}